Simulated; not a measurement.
{"reaction": "WOF4 + Si2Cl6 → WO(SiCl3)F3 + SiCl3F", "what": "Silylation in the gas: F on W changes places with SiCl3 on the Si of Si2Cl6.", "about": "One reaction of two uncharged molecules in the gas. The first is a precursor for atomic layer or chemical vapour deposition, a fragment of one or the product of its earlier exchanges, and the other a co-reactant, etchant, by-product or radical that it may meet. Such reactions run where doses overlap, and are only analogues of those on a surface. The reaction was listed by rule, so the same pair may react faster in another way, and its molecules may never have been made. Each is taken as a monomer, though some, such as BH3 and many of Al's, dimerise. Formulas show which atoms are joined, and no multiple bonds.", "method": {"program": "PySCF 2.15.1, in Gaussian basis sets with density fitting. Elements beyond Kr have scalar-relativistic core potentials, and lighter ones no relativity.", "search": "The learned potential OrbMol-v2 searched each molecule's shapes, conformers and spins. It sought the path from random guesses with the bonds half made, and by drawing the free molecules together, and followed each saddle down on both sides. Isomers of one complex are taken to interconvert freely.", "structures": "The lowest few forms of each molecule and the lowest path's saddles were relaxed in ωB97X-D3(BJ), in def2-TZVP with def2-SVP on C and H. So were that path's intermediates, and the reactants' complex and the deepest one where the potential binds them by over 34 kJ/mol, in one whole spin. That functional also gave the harmonic vibrations (by finite differences), the dipoles, the Mayer bond orders and the Hirshfeld charges, whose free atoms are spherical, spin-restricted Hartree–Fock ones.", "energies": "Single points on those structures in def2-TZVPD, with no counterpoise correction. ωB97M-V is the main method, and each molecule has the spin that is lowest in it. Open shells are unrestricted, and so is a singlet saddle, pair's complex or molecule with a partly filled d shell, where ωB97X-D3(BJ) finds that lower. Those states were tested for stability only in that functional, from which the others start. The d⁰ molecules of Cr, Ru and Os were tested too, unless a doubt says otherwise, but are taken as open shells only where all four functionals prefer that by 8 kJ/mol or more, since exact exchange favours it. Other singlet molecules are restricted and untested. r²SCAN has no exact exchange, and usually puts barriers too low. Spin–orbit coupling is left out, but for the levels of free O, OH and halogen atoms, which are from separate first-order PBE0 runs in our DFT code.", "CCSD(T)": "On restricted Hartree–Fock orbitals with a frozen core, in def2-TZVPP, plus MP2's change on going to def2-QZVPP. It isn't extrapolated to a complete basis. Transition metals' outer s and p shells, and the d shells of Ga to Br and In to I, are correlated in these valence bases with no counterpoise correction, which overbinds their saddles and complexes (by up to 26 kJ/mol, or 39%, in a few tests in MP2).", "thermal_terms": "Ideal gases at 1 bar, of rigid rotors with unscaled harmonic vibrations, each in one conformer. The entropy of modes under about 100 cm⁻¹ is damped by Grimme's formula. All the methods share these terms.", "rates": "Transition-state theory from the free reactants over each saddle, with Eckart's tunnelling. That is in series with their meeting, as hard spheres 5 Å across, and with the products' parting, by detailed balance with such a meeting (or for a single product, with its falling apart at kT/h). They're forward rates, in the limit of high pressure, with any complex in a steady state. An error of 10 kJ/mol changes one eightfold at 300 °C. The shared entropies' error can be tenfold too, and isn't in the spread."}, "known_errors": ["Against measurements on small molecules, ωB97M-V missed three of our five marks. Its reaction enthalpies are off by 7 kJ/mol on average (8%) in 27 cases with no transition metal, which passed, and by 20 (24%) in 14 with one, which missed. Its 16 rates of abstraction are off threefold on average, which passed. Its 12 other rates are off twentyfold, and their changes between like cases by 106%, which missed. The worst are its only two of transition metals: Ti(NMe2)4 with NH3 is ten million times too slow, for no known reason, and Fe(CO)4 with H2, which changes spin, 20,000 times too fast. Its 20 activation energies are off by 7 kJ/mol (42%), which missed. In that order CCSD(T), which lacks that Ti case, is off by 6%, 16%, elevenfold, eightfold and 21%. Four more cases have no calculated rate. Nearly all the rates are of silanes and germanes, and none is of Mo, W, Ru, Rh or Ir, nor of an exchange between centres, a silylation, an addition to an oxo or a transfer of O.", "In 47 random cases with a rate, most of them small, a separate search from other random starts gave one over ten times higher in 1 (2%), by 300,000 times, and over ten times lower in 2.", "DFT refines only the potential's lowest saddle for a stage, unless that fails. "], "molecules": {"WOF4": {"spin": "singlet", "reacting_bonds": ["W–F 1.85 Å, order 1.02"], "charges_e": ["W +1.01"], "dipole_D": 0.39, "symmetry_number": 4}, "Si2Cl6": {"spin": "singlet", "reacting_bonds": ["Si–Si 2.31 Å, order 0.90"], "charges_e": ["Si +0.24"], "dipole_D": 0.0, "symmetry_number": 6}, "WO(SiCl3)F3": {"spin": "singlet", "reacting_bonds": ["W–Si 2.56 Å, order 0.85"], "charges_e": ["W +0.81"], "dipole_D": 0.05, "symmetry_number": 1}, "SiCl3F": {"spin": "singlet", "reacting_bonds": ["Si–F 1.58 Å, order 1.18"], "charges_e": ["Si +0.42"], "dipole_D": 0.54, "symmetry_number": 3}}, "reaction_enthalpy_at_298_K_kJ_mol": {"ωB97M-V": -17.3, "PW6B95-D3(BJ)": -12.4, "PBE0-D3(BJ)": -3.6, "r²SCAN-D4": -2.1, "CCSD(T)": -16.6, "range": "15.2 kJ/mol, 146% of their mean size", "signs": "agree"}, "of_which_zero_point_kJ_mol": 0.4, "reaction_entropy_at_298_K_J_mol_K": 18.5, "ωB97M-V_reaction_free_energy_at_1_bar_kJ_mol": {"100 °C": -24.4, "200 °C": -26.5, "300 °C": -28.7, "400 °C": -30.8}, "paths": [{"whole_spin": "singlet", "tries": 192, "path": "The lowest found. A lower one may exist.", "stages": [{"saddle_between": "the reactants' complex and the products' complex, by descents in DFT", "imaginary_mode_cm-1": "129i", "enthalpy_over_the_free_reactants_at_298_K_kJ_mol": {"ωB97M-V": 158.0, "PW6B95-D3(BJ)": 144.1, "PBE0-D3(BJ)": 161.6, "r²SCAN-D4": 156.6, "range": "17.5 kJ/mol, 11% of their mean size", "signs": "agree"}, "of_which_zero_point_kJ_mol": 3.4, "entropy_at_298_K_J_mol_K": -191.5, "parting": ["W–F 2.19 Å, order 0.29", "Si–Si 2.67 Å, order 0.54"], "forming": ["W–Si 3.08 Å, order 0.23", "Si–F 1.69 Å, order 0.79"], "other_bonds_between_the_two": ["W–Cl 2.71 Å, order 0.35"], "charge_on_the_first_reactants_atoms_e": 0.1, "structure_Å": "W 0.00 0.00 0.00; F 0.73 -1.25 -1.14; F -0.62 0.91 -1.90; F -1.42 0.97 0.64; F 0.65 -0.66 1.58; O 1.14 1.21 -0.12; Cl -1.65 -2.04 0.70; Si -2.24 -1.64 -1.33; Cl -4.24 -2.05 -1.28; Cl -1.37 -3.20 -2.32; Si -2.17 0.75 -2.54; Cl -3.70 1.31 -1.33; Cl -2.58 -0.56 -4.06; Cl -1.93 2.46 -3.66"}], "lowest_complexes_found": [{"what": "the products' complex", "enthalpy_over_the_free_reactants_at_298_K_kJ_mol": {"ωB97M-V": -41.4, "PW6B95-D3(BJ)": -37.3, "PBE0-D3(BJ)": -22.6, "r²SCAN-D4": -23.0, "range": "18.8 kJ/mol, 60% of their mean size", "signs": "agree"}, "entropy_at_298_K_J_mol_K": -150.1, "parting": ["W–F 2.56 Å, order 0.09", "Si–Si 4.30 Å, order 0.00"], "forming": ["W–Si 2.60 Å, order 0.85", "Si–F 1.61 Å, order 0.99"], "charge_on_the_first_reactants_atoms_e": -0.14}]}], "rates": {"°C": [100, 200, 300, 400], "log10_rate_constant_cm3_per_molecule_and_s": {"ωB97M-V": [-38.5, -33.7, -30.5, -28.2], "PW6B95-D3(BJ)": [-36.6, -32.1, -29.2, -27.1], "PBE0-D3(BJ)": [-39.0, -34.1, -30.8, -28.4], "r²SCAN-D4": [-38.3, -33.5, -30.3, -28.1], "range": [2.4, 2.0, 1.6, 1.3]}, "ωB97M-V_log10_chance_per_collision": [-28.8, -24.0, -20.8, -18.6], "ωB97M-V_limited_at_300_°C_by": "a saddle", "ωB97M-V_tunnelling_factor_at_the_highest_saddle": [1.0, 1.0, 1.0, 1.0]}, "run_times": ["search over shapes, conformers and spins, with the learned potential OrbMol-v2, 4 runs (5 to 9 atoms): 18 to 29 s each on 4 vCPUs (AMD EPYC).", "ωB97X-D3(BJ) relaxations and vibrations, and single points in four functionals, in PySCF, 3 runs (5 to 8 atoms): 98 to 576 s each on 8 vCPUs (AMD EPYC).", "ωB97X-D3(BJ) relaxations and vibrations, and single points in four functionals, in PySCF (9 atoms): 472 s on 16 vCPUs (Intel Xeon).", "search for a reaction's path, with the learned potential OrbMol-v2, 2 runs (14 atoms): 412 to 662 s each on 16 vCPUs (AMD EPYC, Intel Xeon).", "ωB97X-D3(BJ) saddle search and vibrations, and single points in four functionals, in PySCF (14 atoms): 9,424 s on 32 vCPUs (AMD EPYC).", "ωB97X-D3(BJ) relaxation of a complex, its vibrations, and single points in four functionals, in PySCF (14 atoms): 2,429 s on 32 vCPUs (AMD EPYC).", "CCSD(T) in a triple-zeta basis, and MP2 in that and a quadruple-zeta one, in PySCF, 2 runs (5 to 6 atoms): 212 to 486 s each on 8 vCPUs (AMD EPYC).", "CCSD(T) in a triple-zeta basis, and MP2 in that and a quadruple-zeta one, in PySCF, 2 runs (8 to 9 atoms): 1,452 to 3,668 s each on 16 vCPUs (AMD EPYC)."]}